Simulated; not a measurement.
{"series": "Adsorption of compounds of Al on amorphous SiO₂ with 4.1 Si–CH₃ per nm²", "what_changes": "the ligands", "about": "These values are gathered from the members' own records, and the series may have further members that aren't given here. A pair of members is compared in the methods that have both. The methods disagree on it if two put it in opposite orders, each by more than any stated margin, and it's otherwise too close to tell if one is within that margin. Signs are counted likewise. A percentage is null where the mean size is within the margin. Agreement between methods doesn't show that they're right.", "quantities": [{"quantity": "adsorption energy, in eV", "methods_and_checks": ["Plane-wave PAW DFT, with one adsorbate in a periodic slab's cell. A learned potential proposed the poses, r²SCAN+rVV10 relaxed the best, and the other functionals took its lowest structure, which they relaxed again on metals and left as it was elsewhere, so another form may be lower in them. Each value is for the lowest structure found in which the adsorbate stays whole, counted from the clean slab and the free adsorbate, and is negative for binding. A member that reacted in every start, or in effect in its lowest structure, is missing. Reactions weren't searched for and no barrier was calculated, so a member with no remark on a lower product may be only metastable too. Members can also differ in their cell, as each one's coverage shows, and unlike surfaces in their slab's thickness and in how fully they're ended."], "members": [{"member": "AlCl3", "note": "0.7 per nm²; Al bonded to the surface's O at 1.93 Å; counted from the monomer, though its vapour can be largely dimers; its class is unchecked against measurements", "r²SCAN+rVV10": -1.33, "rev-vdW-DF2": -1.18, "RPBE-D3": -1.14, "HSE06-D3": -1.41, "ωB97M-V": -1.38}, {"member": "AlMe2Cl", "note": "0.7 per nm²; Al bonded to the surface's O at 2.05 Å; counted from the monomer, though its vapour can be largely dimers; its class is unchecked against measurements", "r²SCAN+rVV10": -0.99, "rev-vdW-DF2": -0.87, "RPBE-D3": -0.84, "HSE06-D3": -1.05, "ωB97M-V": -1.04}, {"member": "AlMe3", "note": "0.7 per nm²; Al bonded to the surface's O at 2.11 Å; counted from the monomer, though its vapour can be largely dimers; the search also met a lower product of a reaction, at -2.01 eV in r²SCAN+rVV10; its class is unchecked against measurements", "r²SCAN+rVV10": -0.81, "rev-vdW-DF2": -0.7, "RPBE-D3": -0.68, "HSE06-D3": -0.85, "ωB97M-V": -0.85}, {"member": "AlMe2(OiPr)", "note": "0.7 per nm²; Al bonded to the surface's O at 1.85 Å, reaching below the outermost atoms; counted from the monomer, though its vapour can be largely dimers; its class is unchecked against measurements", "r²SCAN+rVV10": -1.36, "rev-vdW-DF2": -0.97, "RPBE-D3": -0.72, "HSE06-D3": -1.38, "ωB97M-V": -1.48}, {"member": "AlEt3", "note": "0.7 per nm²; Al bonded to the surface's O at 2.10 Å; counted from the monomer, though its vapour can be largely dimers; the search also met a lower product of a reaction, at -1.77 eV in r²SCAN+rVV10; its class is unchecked against measurements", "r²SCAN+rVV10": -0.99, "rev-vdW-DF2": -0.87, "RPBE-D3": -0.86, "HSE06-D3": -1.06, "ωB97M-V": -1.08}], "agreement": {"margin": 0.05, "all methods": {"on_each_member's_sign": {"agree": 5, "disagree": 0}, "on_each_pair's_order": {"agree": 5, "disagree": 3, "too_close_to_tell": 2}}, "rev-vdW-DF2 against r²SCAN+rVV10": {"on_each_member's_sign": {"agree": 5, "disagree": 0}, "on_each_pair's_order": {"agree": 8, "disagree": 0, "too_close_to_tell": 2}, "mean_difference": 0.178, "mean_absolute_difference_as_percent_of_the_mean_size": 16.2, "mean_absolute_difference_in_changes_between_members_as_percent_of_their_mean_size": 41.0}, "RPBE-D3 against r²SCAN+rVV10": {"on_each_member's_sign": {"agree": 5, "disagree": 0}, "on_each_pair's_order": {"agree": 5, "disagree": 2, "too_close_to_tell": 3}, "mean_difference": 0.248, "mean_absolute_difference_as_percent_of_the_mean_size": 22.6, "mean_absolute_difference_in_changes_between_members_as_percent_of_their_mean_size": 75.0}, "HSE06-D3 against r²SCAN+rVV10": {"on_each_member's_sign": {"agree": 5, "disagree": 0}, "on_each_pair's_order": {"agree": 8, "disagree": 0, "too_close_to_tell": 2}, "mean_difference": -0.054, "mean_absolute_difference_as_percent_of_the_mean_size": 4.9, "mean_absolute_difference_in_changes_between_members_as_percent_of_their_mean_size": 10.4}, "ωB97M-V against r²SCAN+rVV10": {"on_each_member's_sign": {"agree": 5, "disagree": 0}, "on_each_pair's_order": {"agree": 8, "disagree": 0, "too_close_to_tell": 2}, "mean_difference": -0.07, "mean_absolute_difference_as_percent_of_the_mean_size": 6.4, "mean_absolute_difference_in_changes_between_members_as_percent_of_their_mean_size": 13.9}}}]}